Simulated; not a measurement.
{"material": "I4/mmm SrGa₄(101) on Pnma LaInO₃(001)", "family": "metals on semiconductors and insulators", "design": {"substrate": "LaInO3", "film": "SrGa4", "fit": 1}, "method": "One abrupt interface between two stoichiometric slabs in vacuum, at 0 K, with the film strained to the substrate. Indices are on the axes of each space group's standard setting. Each crystal was relaxed beforehand in r²SCAN+rVV10 in VASP. The learned potential PET-MAD ranked its faces and endings, and with D3 chose the arrangement, and but for magnetic metals and some other magnets set the film's thinning and inner displacements and each slab's far face, which DFT holds as they are. r²SCAN+rVV10 in our DFT code (PAW, 480 eV, dipole correction) relaxed up to 6 Å on each side of the interface, and the same atoms of each slab alone, for up to three pairs of endings. The values are those of the pair with the highest work of separation less the cost of its two cuts, which is the potential's less what the bare slabs gain in DFT. Band edges are those of the unstrained bulk crystals in HSE06, plus any spin–orbit shift from r²SCAN in VASP, lined up by the atoms' potentials in each slab's middle, and followed to the interface along any field there.", "check_against_measurements": {"summary": "The barriers were compared with published measurements on 249 pairs, whatever face was measured and with a pair's two barriers related by its measured gap, and were 0.45 eV off for electrons and 0.53 for holes (root mean square), with the largest misses on wide gaps. Their differences between two substrates under one metal beat predicting none, though for electrons only narrowly without the gaps of over 5 eV, but those between two metals on one substrate didn't: they were 0.44 eV off against 0.38, though 70% of those measured at 0.2 eV or more had the right sign. The works were compared with those of 62 pairs, mostly from liquid drops on ceramics or glass and then raised by 28% (the median by which the solid metals' calculated surface energies exceed their liquids' measured surface tensions), and were 0.76 J/m² too high on average, most of all on nitrides, SiC and diamond, and their differences were worse than predicting none (1.04 against 0.54 J/m²). The dipole is unchecked. Where two metals' barriers were calculated to differ by 0.65 eV or more, the measured difference was typically a third of that, so a ranking of metals is the calculation's, and may not hold in real contacts. The 25 electron barriers that were calculated at 0.6 eV or less, with 1.5 eV or more for holes, were 0.5 eV too low on average. About a fifth of the library was added after this comparison: most of its magnets, ordered alloys and semimetals, every crystal of over 24 atoms, and those with Pr, Nd or a noble gas. Eleven electron barriers with those metals, seven of them Cr's, were then 0.77 eV off, or 0.43 without Cr on BN, which was 2.2 eV too low. Three more were stopped unfinished.", "properties": {"electron barrier": {"bar": "missed, with an error in a change of substrate of 0.63 eV, against a bar of 0.40 and 1.31 for predicting no change", "least_change_taken_as_resolved": "0.65 eV"}, "hole barrier": {"bar": "missed, with an error in a change of substrate of 0.80 eV, against a bar of 0.40 and 1.71 for predicting no change", "least_change_taken_as_resolved": "0.8 eV"}}, "failed": {"a barrier's change between two metals on one substrate": "an error of 0.44 eV, against a bar of 0.40 and 0.38 for predicting no change", "work of separation": "an error in a change of 1.04 J/m², against a bar of 0.45 and 0.54 for predicting no change"}}, "known_limit": "Against measurements of liquid metals on crystals with a gap, this method's works of separation did worse than predicting no change. They are those of ideal, clean faces, and can be many times the measured ones, above all on diamond, SiC and nitrides.", "warnings": ["Nothing tests how far the two crystals would react in time, or whether this interface could be grown. Other faces, endings or oxygen contents can give very different values."], "caution": "Some of these results are doubtful; see the notes after them.", "substrate": {"formula": "LaInO3", "space_group": "Pnma", "lattice_lengths_A": [5.941, 8.227, 5.723], "face": "(001)", "cells_in_the_ending": 1, "outer_planes_before_relaxing": "O₂, O at 0.5 Å, La₂In₂ at 1.1 Å, O at 1.8 Å", "on_the_relaxed_bare_face": "each element's outermost atom lies at a depth of 0.0 Å for O, 0.8 Å for La and 0.9 Å for In", "hse06_gap_eV": 4.35, "r2scan_rvv10_gap_without_spin_orbit_coupling_eV": 3.51, "spin_orbit_coupling_included": true, "bare_ionisation_energy_eV": 6.54, "bare_electron_affinity_eV": 2.19}, "film": {"formula": "SrGa4", "space_group": "I4/mmm", "lattice_lengths_A": [4.405, 4.405, 10.643], "face": "(101)", "cells_in_the_ending": 1, "outer_planes_before_relaxing": "Sr, Ga at 1.0 Å, Ga at 1.6 Å, Ga at 2.5 Å", "on_the_relaxed_bare_face": "each element's outermost atom lies at a depth of 0.0 Å for Sr and 0.6 Å for Ga", "note": "The lattice lengths are the unstrained crystal's, and the bare levels the strained film's.", "bare_work_function_eV": 2.34}, "fit": "4 cells of SrGa₄(101) on 2 of LaInO₃(001), with [11-1] along [100], in 97.7 Å² and 200 atoms; the film is strained by +0.0% and −3.7% in the plane and +1.8% along its normal", "values": {"electron_barrier_eV": 1.2, "hole_barrier_eV": 3.15, "work_of_separation_J_per_m2": 1.27, "shortest_distance_across_A": 1.9, "interface_dipole_eV": -1.05}, "standard_errors": {"work_of_separation_J_per_m2": 0.03, "electron_barrier_eV": 0.12, "hole_barrier_eV": 0.12, "interface_dipole_eV": 0.97, "shortest_distance_across_A": 0.02}, "definitions": {"electron_barrier_eV": "The substrate's conduction edge less the Fermi level.", "hole_barrier_eV": "The Fermi level less the substrate's valence edge.", "work_of_separation_J_per_m2": "The energy to part the interface into two relaxed slabs, with the film still strained.", "shortest_distance_across_A": "The shortest distance between an atom of the substrate and one of the film.", "interface_dipole_eV": "How far joining raises the film's levels against the substrate's, from where a common vacuum level puts them.", "standard_errors": "Rough allowances for tied endings, a field in a slab, charge in r²SCAN's bands or a semimetal's gap on the k-mesh. They aren't statistical, and leave out the method's own error."}, "search": ["the learned potential PET-MAD, with D3's dispersion, relaxed 48 placings of 3 pairs of endings, and has a work of separation of 1.20 J/m² for this one", "LaInO₃ ends, before relaxing and in one cell of its face, in O₂, O at 0.5 Å, La₂In₂ at 1.1 Å, O at 1.8 Å", "SrGa₄ ends, before relaxing and in one cell of its face, in Sr, Ga at 1.0 Å, Ga at 1.6 Å, Ga at 2.5 Å"], "other_endings": ["in the same DFT with SrGa₄ ending in Ga, Ga at 0.5 Å, Ga at 1.5 Å, Ga at 2.0 Å, which ranks 0.04 J/m² behind: electron barrier 1.45 eV, hole barrier 2.90 eV, dipole +0.82 eV and work of separation 1.24 J/m², with a bare work function of 4.46 eV for SrGa₄ and Ga–O nearest across (its joined cell's furthest atom, of O, moved 1.27 Å; less sure, for a rearranged joined cell)", "in the same DFT with SrGa₄ ending in Ga, Ga at 0.5 Å, Sr at 1.6 Å, Ga at 2.6 Å, which ranks 0.16 J/m² behind: electron barrier 1.15 eV, hole barrier 3.20 eV, dipole +0.88 eV and work of separation 1.21 J/m², with a bare work function of 4.22 eV for SrGa₄ and Ga–O nearest across (its joined cell's furthest atom, of Ga, moved 0.84 Å)", "another pair of endings ties with the first, in this ranking or in the potential's alone, so its values could have come first"], "bonding": "shortest distance across 1.90 Å (Ga–O, the film's atom first); contacts within 1.17 times their covalent radii and 0.7 Å of both atoms' shortest: Ga–O 1.0 per nm² at 1.90 Å, Sr–O 8.2 per nm² at 2.43–2.62 Å, Ga–In 1.0 per nm² at 2.90 Å", "structure": {"cell_A": [[5.941, 0.0, 0.0], [0.0, 16.454, 0.0], [0.0, 0.0, 46.08]], "symbols": "O O O La In In La O O O O O O La In In La O O O O O O La In In La O O O O O O La In In La O O O O O O La In In La O O O O O O La In In La O O O O O O La In In La O O O O O O La In In La O O O O O O La In In La O O O O O O La In In La O O O O O O La In In La O O O O O O La In In La O O O O O O La In In La O O O O O O La In In La O O O Ga Ga Ga Ga Sr Ga Ga Ga Ga Sr Ga Ga Ga Ga Sr Ga Ga Ga Ga Sr Ga Ga Ga Ga Sr Ga Ga Ga Ga Sr Ga Ga Ga Ga Sr Ga Ga Ga Ga Sr Ga Ga Ga Ga Sr Ga Ga Ga Ga Sr Ga Ga Ga Ga Sr Ga Ga Ga Ga Sr", "substrate_atoms": 140, "positions_from_the_learned_potential_A": [[2.0, 3.94, 7.02], [2.0, 0.19, 7.03], [0.22, 6.17, 7.48], [3.08, 2.07, 7.8], [0.11, 16.44, 7.93], [0.11, 4.13, 7.93], [2.64, 6.18, 7.78], [5.57, 2.06, 8.2], [4.17, 4.57, 8.94], [4.18, 7.76, 8.95], [1.1, 4.47, 9.79], [1.11, 7.86, 9.78], [2.68, 2.06, 10.07], [5.61, 6.17, 10.6], [2.99, 16.44, 10.72], [2.99, 4.12, 10.72], [0.33, 2.06, 10.84], [3.25, 6.17, 11.37], [4.74, 3.59, 11.87], [4.74, 0.53, 11.87], [1.79, 3.62, 12.47], [1.79, 0.5, 12.47], [0.27, 6.17, 12.94], [3.29, 2.06, 13.5], [0.0, 0.0, 13.59], [0.0, 4.11, 13.59], [2.65, 6.17, 13.68], [5.67, 2.06, 14.25], [4.15, 4.61, 14.71], [4.15, 7.73, 14.71], [1.18, 4.61, 15.33], [1.18, 7.73, 15.33], [2.7, 2.06, 15.8], [5.62, 6.17, 16.36], [2.97, 0.0, 16.45], [2.97, 4.11, 16.45], [0.32, 2.06, 16.54], [3.24, 6.17, 17.11], [4.76, 3.62, 17.57], [4.76, 0.5, 17.57], [1.79, 3.62, 18.19], [1.79, 0.5, 18.19], [0.27, 6.17, 18.66], [3.29, 2.06, 19.23], [0.0, 0.0, 19.32], [0.0, 4.11, 19.32], [2.65, 6.17, 19.4], [5.67, 2.06, 19.97], [4.15, 4.61, 20.44], [4.15, 7.73, 20.44], [1.17, 4.6, 21.08], [1.18, 7.67, 21.06], [2.7, 2.06, 21.54], [5.65, 6.19, 22.15], [2.94, 0.02, 22.18], [3.0, 4.11, 22.14], [0.34, 2.0, 22.27], [3.26, 6.16, 22.81], [4.81, 3.58, 23.28], [4.65, 0.6, 23.39], [1.88, 3.63, 23.9], [1.79, 0.43, 24.01], [0.34, 6.12, 24.55], [3.41, 2.2, 24.95], [5.79, 16.39, 25.07], [0.11, 4.04, 25.05], [2.76, 6.17, 25.11], [0.01, 2.05, 25.67], [4.1, 4.39, 25.91], [4.14, 7.55, 26.29], [2.0, 12.16, 7.02], [2.0, 8.41, 7.03], [0.22, 14.4, 7.48], [3.08, 10.29, 7.8], [0.11, 8.22, 7.93], [0.11, 12.35, 7.93], [2.64, 14.4, 7.78], [5.57, 10.28, 8.2], [4.17, 12.8, 8.94], [4.18, 15.99, 8.95], [1.1, 12.69, 9.79], [1.11, 16.09, 9.78], [2.68, 10.28, 10.07], [5.61, 14.4, 10.6], [2.99, 8.22, 10.72], [2.99, 12.35, 10.72], [0.33, 10.29, 10.84], [3.25, 14.4, 11.37], [4.74, 11.81, 11.87], [4.74, 8.75, 11.87], [1.79, 11.84, 12.47], [1.79, 8.72, 12.47], [0.27, 14.4, 12.94], [3.29, 10.28, 13.5], [0.0, 8.23, 13.59], [0.0, 12.34, 13.59], [2.65, 14.4, 13.68], [5.67, 10.28, 14.25], [4.15, 12.84, 14.71], [4.15, 15.96, 14.71], [1.18, 12.84, 15.33], [1.18, 15.96, 15.33], [2.7, 10.28, 15.8], [5.62, 14.4, 16.36], [2.97, 8.23, 16.45], [2.97, 12.34, 16.45], [0.32, 10.28, 16.54], [3.24, 14.4, 17.11], [4.76, 11.84, 17.57], [4.76, 8.72, 17.57], [1.79, 11.84, 18.19], [1.79, 8.72, 18.19], [0.27, 14.4, 18.66], [3.29, 10.28, 19.23], [0.0, 8.23, 19.32], [0.0, 12.34, 19.32], [2.65, 14.4, 19.4], [5.67, 10.28, 19.97], [4.15, 12.84, 20.44], [4.15, 15.96, 20.44], [1.18, 12.86, 20.98], [1.12, 16.0, 21.11], [2.65, 10.22, 21.54], [5.59, 14.29, 22.11], [2.95, 8.2, 22.19], [2.92, 12.3, 22.06], [0.24, 10.33, 22.37], [3.2, 14.41, 22.66], [4.63, 11.81, 23.22], [4.74, 8.64, 23.37], [1.69, 11.97, 23.76], [1.71, 8.68, 23.99], [0.12, 14.41, 24.38], [3.22, 10.48, 24.67], [5.91, 8.23, 25.24], [5.67, 12.4, 26.02], [2.43, 14.23, 24.81], [5.3, 10.23, 25.77], [3.49, 12.52, 26.04], [2.52, 15.61, 26.94], [5.01, 0.24, 39.06], [3.24, 1.93, 38.61], [1.03, 1.18, 37.81], [5.07, 2.78, 36.98], [3.56, 16.22, 35.98], [0.63, 0.93, 35.08], [4.68, 2.53, 34.38], [2.52, 1.75, 33.49], [2.09, 15.73, 32.91], [5.04, 0.46, 31.8], [2.16, 1.6, 30.81], [1.66, 15.56, 30.4], [3.93, 2.24, 28.96], [4.22, 16.23, 27.56], [2.45, 13.41, 28.05], [3.52, 4.36, 39.06], [1.75, 6.05, 38.61], [5.48, 5.29, 37.81], [3.59, 6.89, 36.98], [2.07, 3.88, 35.98], [5.09, 5.04, 35.08], [3.19, 6.65, 34.38], [1.03, 5.86, 33.49], [0.61, 3.35, 32.74], [3.61, 4.48, 31.72], [0.7, 5.62, 30.83], [0.22, 3.18, 30.03], [2.56, 6.44, 29.27], [2.21, 4.11, 28.23], [1.05, 1.06, 27.77], [2.04, 8.47, 39.06], [0.27, 10.16, 38.61], [4.0, 9.4, 37.81], [2.1, 11.01, 36.98], [0.59, 8.0, 35.98], [3.6, 9.16, 35.08], [1.71, 10.76, 34.38], [5.49, 9.98, 33.49], [5.1, 7.46, 32.85], [2.17, 8.57, 31.81], [5.26, 9.8, 30.94], [4.82, 7.32, 30.25], [1.22, 10.48, 29.32], [1.17, 8.2, 28.19], [5.2, 5.6, 27.69], [0.55, 12.58, 39.06], [4.72, 14.27, 38.61], [2.51, 13.52, 37.81], [0.62, 15.12, 36.98], [5.04, 12.11, 35.98], [2.12, 13.27, 35.08], [0.22, 14.87, 34.38], [4.01, 14.09, 33.49], [3.61, 11.59, 32.87], [0.7, 12.74, 31.92], [3.65, 13.98, 30.95], [3.36, 11.4, 30.28], [5.45, 14.75, 29.3], [5.46, 12.28, 28.9], [4.23, 9.37, 27.86]], "relaxed_positions_A": [[2.0, 3.94, 7.02], [2.0, 0.19, 7.03], [0.22, 6.17, 7.48], [3.08, 2.07, 7.8], [0.11, 16.44, 7.93], [0.11, 4.13, 7.93], [2.64, 6.18, 7.78], [5.57, 2.06, 8.2], [4.17, 4.57, 8.94], [4.18, 7.76, 8.95], [1.1, 4.47, 9.79], [1.11, 7.86, 9.78], [2.68, 2.06, 10.07], [5.61, 6.17, 10.6], [2.99, 16.44, 10.72], [2.99, 4.12, 10.72], [0.33, 2.06, 10.84], [3.25, 6.17, 11.37], [4.74, 3.59, 11.87], [4.74, 0.53, 11.87], [1.79, 3.62, 12.47], [1.79, 0.5, 12.47], [0.27, 6.17, 12.94], [3.29, 2.06, 13.5], [0.0, 0.0, 13.59], [0.0, 4.11, 13.59], [2.65, 6.17, 13.68], [5.67, 2.06, 14.25], [4.15, 4.61, 14.71], [4.15, 7.73, 14.71], [1.18, 4.61, 15.33], [1.18, 7.73, 15.33], [2.7, 2.06, 15.8], [5.62, 6.17, 16.36], [2.97, 0.0, 16.45], [2.97, 4.11, 16.45], [0.32, 2.06, 16.54], [3.24, 6.17, 17.11], [4.76, 3.62, 17.57], [4.76, 0.5, 17.57], [1.79, 3.62, 18.19], [1.79, 0.5, 18.19], [0.27, 6.17, 18.66], [3.29, 2.06, 19.23], [0.0, 0.0, 19.32], [0.0, 4.11, 19.32], [2.65, 6.17, 19.4], [5.67, 2.06, 19.97], [4.15, 4.61, 20.44], [4.15, 7.73, 20.44], [1.18, 4.65, 21.03], [1.17, 7.69, 21.08], [2.67, 2.04, 21.51], [5.67, 6.18, 22.18], [2.94, 0.01, 22.17], [2.98, 4.1, 22.11], [0.27, 1.95, 22.24], [3.27, 6.15, 22.81], [4.81, 3.6, 23.19], [4.56, 0.64, 23.52], [1.78, 3.66, 23.79], [1.64, 0.41, 23.92], [0.34, 6.06, 24.69], [3.03, 2.15, 25.0], [5.77, 16.47, 25.18], [-0.03, 3.97, 24.95], [2.77, 6.17, 25.08], [0.78, 2.27, 25.9], [4.05, 4.25, 25.91], [4.12, 7.45, 26.35], [2.0, 12.16, 7.02], [2.0, 8.41, 7.03], [0.22, 14.4, 7.48], [3.08, 10.29, 7.8], [0.11, 8.22, 7.93], [0.11, 12.35, 7.93], [2.64, 14.4, 7.78], [5.57, 10.28, 8.2], [4.17, 12.8, 8.94], [4.18, 15.99, 8.95], [1.1, 12.69, 9.79], [1.11, 16.09, 9.78], [2.68, 10.28, 10.07], [5.61, 14.4, 10.6], [2.99, 8.22, 10.72], [2.99, 12.35, 10.72], [0.33, 10.29, 10.84], [3.25, 14.4, 11.37], [4.74, 11.81, 11.87], [4.74, 8.75, 11.87], [1.79, 11.84, 12.47], [1.79, 8.72, 12.47], [0.27, 14.4, 12.94], [3.29, 10.28, 13.5], [0.0, 8.23, 13.59], [0.0, 12.34, 13.59], [2.65, 14.4, 13.68], [5.67, 10.28, 14.25], [4.15, 12.84, 14.71], [4.15, 15.96, 14.71], [1.18, 12.84, 15.33], [1.18, 15.96, 15.33], [2.7, 10.28, 15.8], [5.62, 14.4, 16.36], [2.97, 8.23, 16.45], [2.97, 12.34, 16.45], [0.32, 10.28, 16.54], [3.24, 14.4, 17.11], [4.76, 11.84, 17.57], [4.76, 8.72, 17.57], [1.79, 11.84, 18.19], [1.79, 8.72, 18.19], [0.27, 14.4, 18.66], [3.29, 10.28, 19.23], [0.0, 8.23, 19.32], [0.0, 12.34, 19.32], [2.65, 14.4, 19.4], [5.67, 10.28, 19.97], [4.15, 12.84, 20.44], [4.15, 15.96, 20.44], [1.18, 12.87, 20.98], [1.11, 15.97, 21.11], [2.66, 10.22, 21.56], [5.62, 14.26, 22.18], [2.96, 8.2, 22.2], [2.92, 12.31, 22.07], [0.23, 10.28, 22.37], [3.21, 14.41, 22.69], [4.64, 11.81, 23.24], [4.75, 8.6, 23.39], [1.65, 12.0, 23.75], [1.71, 8.65, 24.0], [0.05, 14.43, 24.5], [3.2, 10.49, 24.68], [5.91, 8.21, 25.34], [5.65, 12.39, 25.98], [2.41, 14.25, 24.84], [5.21, 10.2, 25.84], [3.47, 12.57, 26.04], [2.63, 15.71, 26.92], [5.15, 0.3, 39.16], [3.39, 1.99, 38.72], [1.18, 1.23, 37.91], [5.22, 2.83, 37.08], [3.71, 16.28, 36.09], [0.78, 0.98, 35.19], [4.83, 2.59, 34.49], [2.67, 1.8, 33.6], [2.24, 15.76, 33.03], [5.16, 0.47, 31.98], [2.23, 1.61, 30.99], [1.72, 15.55, 30.54], [4.02, 2.23, 29.17], [4.28, 16.33, 27.66], [2.5, 13.45, 28.1], [3.67, 4.41, 39.16], [1.9, 6.1, 38.72], [5.63, 5.34, 37.91], [3.74, 6.95, 37.08], [2.22, 3.94, 36.09], [5.23, 5.1, 35.19], [3.34, 6.7, 34.49], [1.18, 5.92, 33.6], [0.75, 3.4, 32.91], [3.75, 4.54, 31.97], [0.79, 5.62, 31.01], [0.25, 3.18, 30.18], [2.64, 6.49, 29.45], [2.24, 4.08, 28.76], [1.14, 1.04, 27.97], [2.18, 8.52, 39.16], [0.42, 10.21, 38.72], [4.15, 9.46, 37.91], [2.25, 11.06, 37.08], [0.74, 8.05, 36.09], [3.75, 9.21, 35.19], [1.86, 10.81, 34.49], [5.64, 10.03, 33.6], [5.23, 7.52, 32.93], [2.29, 8.64, 31.96], [5.32, 9.79, 31.05], [4.97, 7.32, 30.26], [1.26, 10.49, 29.43], [1.05, 8.13, 28.39], [5.14, 5.46, 27.73], [0.7, 12.64, 39.16], [4.87, 14.33, 38.72], [2.66, 13.57, 37.91], [0.76, 15.17, 37.08], [5.19, 12.16, 36.09], [2.26, 13.32, 35.19], [0.37, 14.93, 34.49], [4.15, 14.14, 33.6], [3.74, 11.63, 32.96], [0.77, 12.73, 31.99], [3.71, 13.99, 31.06], [3.45, 11.42, 30.31], [5.52, 14.76, 29.37], [5.51, 12.27, 28.87], [4.14, 9.29, 27.93]], "largest_force_eV_per_A": 0.053}, "notes_on_the_results": {"warnings": ["The joined cell has rearranged, moving an atom of O in LaInO₃ by 1.7 Å and an atom of Ga in SrGa₄ by 1.3 Å, and another search could end elsewhere.", "The crystals have begun to react or mix, and the values include that. These atoms have lost at least half of their shortest bonds to their own crystal, and are bonded to the other: 1 O of LaInO₃ (from In to Ga)."]}, "run_times": ["structure search with the learned potential PET-MAD and D3 (200 atoms): 588 s on 16 vCPUs (AMD EPYC).", "r²SCAN+rVV10 potentials and edges of a bulk crystal in our DFT code (20 atoms): 13 s on 16 vCPUs (AMD EPYC).", "HSE06 band edges of a bulk crystal in our DFT code (20 atoms): 16 s on 60 vCPUs (AMD EPYC).", "r²SCAN+rVV10 relaxation of a slab in our DFT code, 7 runs (60 to 200 atoms): 93 to 3,864 s each on 16 vCPUs (Intel Xeon).", "r²SCAN+rVV10 single point of a slab in our DFT code, 3 runs (200 atoms): 293 to 332 s each on 60 vCPUs (Intel Xeon).", "r²SCAN+rVV10 single point of a slab in our DFT code, 4 runs (60 to 140 atoms): 58 to 178 s each on 16 vCPUs (Intel Xeon)."]}